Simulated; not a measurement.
{"material": "Cmcm ScGe(010) on P2₁2₁2₁ BeO₂H₂(011)", "family": "metals on semiconductors and insulators", "design": {"substrate": "BeO2H2", "film": "ScGe", "fit": 1}, "method": "One abrupt interface between two stoichiometric slabs in vacuum, at 0 K, with the film strained to the substrate. Indices are on the axes of each space group's standard setting. Each crystal was relaxed beforehand in r²SCAN+rVV10 in VASP. The learned potential PET-MAD ranked its faces and endings, and with D3 chose the arrangement, and but for magnetic metals and some other magnets set the film's thinning and inner displacements and each slab's far face, which DFT holds as they are. r²SCAN+rVV10 in our DFT code (PAW, 480 eV, dipole correction) relaxed up to 6 Å on each side of the interface, and the same atoms of each slab alone, for up to three pairs of endings. The values are those of the pair with the highest work of separation less the cost of its two cuts, which is the potential's less what the bare slabs gain in DFT. Band edges are those of the unstrained bulk crystals in HSE06, plus any spin–orbit shift from r²SCAN in VASP, lined up by the atoms' potentials in each slab's middle, and followed to the interface along any field there.", "check_against_measurements": {"summary": "The barriers were compared with published measurements on 249 pairs, whatever face was measured and with a pair's two barriers related by its measured gap, and were 0.45 eV off for electrons and 0.53 for holes (root mean square), with the largest misses on wide gaps. Their differences between two substrates under one metal beat predicting none, though for electrons only narrowly without the gaps of over 5 eV, but those between two metals on one substrate didn't: they were 0.44 eV off against 0.38, though 70% of those measured at 0.2 eV or more had the right sign. The works were compared with those of 62 pairs, mostly from liquid drops on ceramics or glass and then raised by 28% (the median by which the solid metals' calculated surface energies exceed their liquids' measured surface tensions), and were 0.76 J/m² too high on average, most of all on nitrides, SiC and diamond, and their differences were worse than predicting none (1.04 against 0.54 J/m²). The dipole is unchecked. Where two metals' barriers were calculated to differ by 0.65 eV or more, the measured difference was typically a third of that, so a ranking of metals is the calculation's, and may not hold in real contacts. The 25 electron barriers that were calculated at 0.6 eV or less, with 1.5 eV or more for holes, were 0.5 eV too low on average. About a fifth of the library was added after this comparison: most of its magnets, ordered alloys and semimetals, every crystal of over 24 atoms, and those with Pr, Nd or a noble gas. Eleven electron barriers with those metals, seven of them Cr's, were then 0.77 eV off, or 0.43 without Cr on BN, which was 2.2 eV too low. Three more were stopped unfinished.", "properties": {"electron barrier": {"bar": "missed, with an error in a change of substrate of 0.63 eV, against a bar of 0.40 and 1.31 for predicting no change", "least_change_taken_as_resolved": "0.65 eV"}, "hole barrier": {"bar": "missed, with an error in a change of substrate of 0.80 eV, against a bar of 0.40 and 1.71 for predicting no change", "least_change_taken_as_resolved": "0.8 eV"}}, "failed": {"a barrier's change between two metals on one substrate": "an error of 0.44 eV, against a bar of 0.40 and 0.38 for predicting no change", "work of separation": "an error in a change of 1.04 J/m², against a bar of 0.45 and 0.54 for predicting no change"}}, "known_limit": "Against measurements of liquid metals on crystals with a gap, this method's works of separation did worse than predicting no change. They are those of ideal, clean faces, and can be many times the measured ones, above all on diamond, SiC and nitrides.", "warnings": ["Nothing tests how far the two crystals would react in time, or whether this interface could be grown. Other faces, endings or oxygen contents can give very different values."], "substrate": {"formula": "BeO2H2", "space_group": "P2_12_12_1", "lattice_lengths_A": [4.432, 4.564, 6.957], "face": "(011)", "cells_in_the_ending": 1, "outer_planes_before_relaxing": "OH₂, H at 0.5 Å, BeO at 0.9 Å, BeO₂H at 1.3 Å", "on_the_relaxed_bare_face": "each element's outermost atom lies at a depth of 0.0 Å for H, 0.0 Å for O and 1.3 Å for Be", "hse06_gap_eV": 7.6, "r2scan_rvv10_gap_without_spin_orbit_coupling_eV": 6.24, "spin_orbit_coupling_included": false, "bare_ionisation_energy_eV": 8.05, "bare_electron_affinity_eV": 0.44}, "film": {"formula": "ScGe", "space_group": "Cmcm", "lattice_lengths_A": [4.009, 10.064, 3.758], "face": "(010)", "cells_in_the_ending": 1, "outer_planes_before_relaxing": "Sc, Ge at 0.5 Å, Ge at 2.3 Å, Sc at 2.7 Å", "on_the_relaxed_bare_face": "each element's outermost atom lies at a depth of 0.0 Å for Sc and 0.2 Å for Ge", "note": "The lattice lengths are the unstrained crystal's, and the bare levels the strained film's.", "bare_work_function_eV": 2.87}, "fit": "5 cells of ScGe(010) on 2 of BeO₂H₂(011), with [10-2] along [01-1], in 73.8 Å² and 220 atoms; the film is strained by +1.8% and −3.8% in the plane and +0.6% along its normal", "values": {"electron_barrier_eV": 1.59, "hole_barrier_eV": 6.01, "work_of_separation_J_per_m2": 0.74, "shortest_distance_across_A": 2.11, "interface_dipole_eV": 0.83}, "standard_errors": {}, "definitions": {"electron_barrier_eV": "The substrate's conduction edge less the Fermi level.", "hole_barrier_eV": "The Fermi level less the substrate's valence edge.", "work_of_separation_J_per_m2": "The energy to part the interface into two relaxed slabs, with the film still strained.", "shortest_distance_across_A": "The shortest distance between an atom of the substrate and one of the film.", "interface_dipole_eV": "How far joining raises the film's levels against the substrate's, from where a common vacuum level puts them."}, "search": ["the learned potential PET-MAD, with D3's dispersion, relaxed 32 placings, and has a work of separation of 0.87 J/m² for this one", "BeO₂H₂ ends, before relaxing and in one cell of its face, in OH₂, H at 0.5 Å, BeO at 0.9 Å, BeO₂H at 1.3 Å", "ScGe ends, before relaxing and in one cell of its face, in Sc, Ge at 0.5 Å, Ge at 2.3 Å, Sc at 2.7 Å"], "other_endings": [], "bonding": "shortest distance across 2.11 Å (Sc–O, the film's atom first); contacts within 1.17 times their covalent radii and 0.7 Å of both atoms' shortest: Sc–O 2.7 per nm² at 2.11–2.17 Å", "structure": {"cell_A": [[0.0, 8.321, 0.0], [-8.864, 0.0, 0.0], [0.0, 0.0, 43.2]], "symbols": "O H H H O Be O O Be H H Be O O Be O H H H O O H H H O Be O O Be H H Be O O Be O H H H O O H H H O Be O O Be H H Be O O Be O H H H O O H H H O Be O O Be H H Be O O Be O H H H O O H H H O Be O O Be H H Be O O Be O H H H O O H H H O Be O O Be H H Be O O Be O H H H O O H H H O Be O O Be H H Be O O Be O H H H O O H H H O Be O O Be H H Be O O Be O H H H O Sc Ge Ge Sc Sc Ge Ge Sc Sc Ge Ge Sc Sc Ge Ge Sc Sc Ge Ge Sc Sc Ge Ge Sc Sc Ge Ge Sc Sc Ge Ge Sc Sc Ge Ge Sc Sc Ge Ge Sc Sc Ge Ge Sc Sc Ge Ge Sc Sc Ge Ge Sc Sc Ge Ge Sc Sc Ge Ge Sc", "substrate_atoms": 160, "positions_from_the_learned_potential_A": [[-1.5, 5.41, 6.9], [-3.43, 7.43, 6.85], [-0.68, 5.88, 6.72], [-1.13, 4.27, 7.41], [-3.5, 7.04, 7.73], [-4.53, 2.15, 8.26], [-0.71, 0.74, 8.1], [-0.9, 3.42, 8.1], [-2.32, 5.99, 8.15], [-1.67, 0.78, 8.0], [-3.89, 4.51, 8.63], [-0.11, 7.71, 8.79], [-3.14, 2.13, 8.92], [-3.0, 4.76, 8.96], [-2.12, 3.4, 9.16], [-1.34, 6.76, 9.22], [-3.12, 1.38, 9.54], [-2.78, 7.65, 10.02], [-1.15, 6.35, 10.08], [-3.66, 8.05, 10.14], [-1.51, 3.2, 10.66], [-3.41, 4.87, 10.69], [-0.62, 3.58, 10.8], [-1.02, 1.53, 11.22], [-3.61, 4.48, 11.56], [-4.27, 7.93, 11.65], [-0.74, 6.57, 11.9], [-0.82, 0.88, 11.93], [-2.37, 3.52, 12.03], [-1.63, 6.86, 12.18], [-3.85, 1.91, 12.46], [-0.16, 5.24, 12.62], [-3.04, 7.88, 12.71], [-2.96, 2.2, 12.75], [-2.06, 0.83, 12.99], [-1.4, 4.29, 13.08], [-3.24, 7.24, 13.42], [-2.8, 5.18, 13.81], [-1.19, 3.9, 13.95], [-3.69, 5.56, 13.96], [-1.48, 0.7, 14.49], [-3.41, 2.36, 14.5], [-0.58, 1.08, 14.65], [-1.02, 7.34, 15.04], [-3.61, 1.97, 15.38], [-4.27, 5.42, 15.47], [-0.74, 4.06, 15.71], [-0.82, 6.7, 15.75], [-2.37, 1.02, 15.84], [-1.63, 4.35, 16.0], [-3.85, 7.73, 16.28], [-0.16, 2.74, 16.43], [-3.04, 5.38, 16.53], [-2.96, 8.01, 16.56], [-2.06, 6.65, 16.81], [-1.4, 1.78, 16.9], [-3.23, 4.73, 17.22], [-2.81, 2.65, 17.62], [-1.16, 1.31, 17.71], [-3.69, 3.05, 17.78], [-1.46, 6.51, 18.34], [-3.35, 8.26, 18.38], [-0.58, 6.9, 18.44], [-0.82, 4.89, 18.97], [-3.49, 7.92, 19.28], [-4.33, 2.88, 19.22], [-0.71, 1.49, 19.64], [-0.88, 4.13, 19.59], [-2.32, 6.91, 19.68], [-1.62, 1.7, 19.9], [-3.9, 5.48, 20.46], [-0.08, 0.18, 20.34], [-3.1, 2.9, 20.31], [-2.94, 5.57, 20.43], [-2.28, 4.19, 20.22], [-1.32, 7.55, 20.77], [-3.35, 2.34, 21.07], [-2.94, 0.44, 21.78], [-1.09, 7.02, 21.55], [-3.82, 0.84, 21.69], [-5.94, 5.41, 6.9], [-7.87, 7.43, 6.85], [-5.12, 5.88, 6.72], [-5.56, 4.27, 7.41], [-7.93, 7.04, 7.73], [-0.1, 2.15, 8.26], [-5.14, 0.74, 8.1], [-5.33, 3.42, 8.1], [-6.75, 5.99, 8.15], [-6.1, 0.78, 8.0], [-8.32, 4.51, 8.63], [-4.54, 7.71, 8.79], [-7.57, 2.13, 8.92], [-7.44, 4.76, 8.96], [-6.55, 3.4, 9.16], [-5.77, 6.76, 9.22], [-7.55, 1.38, 9.54], [-7.22, 7.65, 10.02], [-5.58, 6.35, 10.08], [-8.1, 8.05, 10.14], [-5.94, 3.2, 10.66], [-7.85, 4.87, 10.69], [-5.05, 3.58, 10.8], [-5.46, 1.53, 11.22], [-8.04, 4.48, 11.56], [-8.71, 7.93, 11.65], [-5.17, 6.57, 11.9], [-5.25, 0.88, 11.93], [-6.81, 3.52, 12.03], [-6.06, 6.86, 12.18], [-8.28, 1.91, 12.46], [-4.59, 5.24, 12.62], [-7.47, 7.88, 12.71], [-7.39, 2.2, 12.75], [-6.49, 0.83, 12.99], [-5.83, 4.29, 13.08], [-7.67, 7.24, 13.42], [-7.23, 5.18, 13.81], [-5.62, 3.9, 13.95], [-8.12, 5.56, 13.96], [-5.91, 0.7, 14.49], [-7.84, 2.36, 14.5], [-5.02, 1.08, 14.65], [-5.46, 7.34, 15.04], [-8.04, 1.97, 15.38], [-8.71, 5.42, 15.47], [-5.17, 4.06, 15.71], [-5.25, 6.7, 15.75], [-6.81, 1.02, 15.84], [-6.06, 4.35, 16.0], [-8.28, 7.73, 16.28], [-4.59, 2.74, 16.43], [-7.47, 5.38, 16.53], [-7.39, 8.01, 16.56], [-6.49, 6.65, 16.81], [-5.83, 1.78, 16.9], [-7.68, 4.75, 17.23], [-7.26, 2.64, 17.66], [-5.61, 1.34, 17.73], [-8.14, 3.03, 17.84], [-5.86, 6.52, 18.32], [-7.82, 8.18, 18.35], [-4.98, 6.94, 18.39], [-5.31, 4.9, 18.82], [-7.96, 7.81, 19.24], [-8.77, 2.84, 19.31], [-5.19, 1.54, 19.51], [-5.33, 4.14, 19.44], [-6.71, 6.89, 19.65], [-6.08, 1.77, 19.82], [-8.16, 5.56, 20.78], [-4.53, 0.31, 20.3], [-7.47, 2.85, 20.37], [-7.27, 5.54, 20.41], [-6.69, 4.16, 20.13], [-5.69, 7.58, 20.71], [-7.69, 2.51, 21.25], [-7.11, 0.2, 21.39], [-5.57, 7.17, 21.58], [-8.03, 0.33, 21.68], [-3.54, 7.97, 36.48], [-2.66, 2.15, 36.21], [-1.77, 0.49, 34.32], [-0.89, 2.98, 33.83], [-1.78, 0.48, 31.57], [-4.43, 1.32, 31.08], [-0.0, 1.32, 29.27], [-2.66, 2.15, 28.78], [-3.55, 7.98, 26.52], [-2.68, 2.18, 26.04], [-1.78, 0.51, 24.25], [-0.89, 3.04, 23.91], [-8.86, 1.32, 36.48], [-7.98, 3.81, 36.21], [-7.09, 2.15, 34.32], [-6.2, 4.64, 33.83], [-7.09, 2.15, 31.57], [-0.89, 2.98, 31.08], [-5.32, 2.98, 29.27], [-7.98, 3.82, 28.78], [-8.86, 1.33, 26.54], [-7.97, 3.82, 26.06], [-7.08, 2.21, 24.23], [-6.25, 4.69, 23.87], [-5.32, 2.98, 36.48], [-4.43, 5.47, 36.21], [-3.54, 3.81, 34.32], [-2.66, 6.31, 33.83], [-3.55, 3.81, 31.57], [-6.21, 4.64, 31.08], [-1.78, 4.65, 29.27], [-4.43, 5.48, 28.78], [-5.32, 2.99, 26.54], [-4.44, 5.48, 26.04], [-3.58, 3.82, 24.09], [-2.69, 6.3, 23.81], [-1.77, 4.64, 36.48], [-0.88, 7.14, 36.21], [-8.86, 5.48, 34.32], [-7.98, 7.97, 33.83], [-0.0, 5.48, 31.57], [-2.66, 6.31, 31.08], [-7.09, 6.31, 29.27], [-0.89, 7.14, 28.78], [-1.76, 4.67, 26.5], [-0.88, 7.15, 25.99], [-0.05, 5.55, 23.92], [-8.01, 8.06, 23.69], [-7.09, 6.31, 36.48], [-6.2, 0.48, 36.21], [-5.32, 7.14, 34.32], [-4.43, 1.32, 33.83], [-5.32, 7.14, 31.57], [-7.98, 7.97, 31.08], [-3.55, 7.98, 29.27], [-6.21, 0.49, 28.78], [-7.11, 6.32, 26.49], [-6.21, 0.5, 26.01], [-5.34, 7.16, 24.18], [-4.41, 1.32, 23.71]], "relaxed_positions_A": [[-1.5, 5.41, 6.9], [-3.43, 7.43, 6.85], [-0.68, 5.88, 6.72], [-1.13, 4.27, 7.41], [-3.5, 7.04, 7.73], [-4.53, 2.15, 8.26], [-0.71, 0.74, 8.1], [-0.9, 3.42, 8.1], [-2.32, 5.99, 8.15], [-1.67, 0.78, 8.0], [-3.89, 4.51, 8.63], [-0.11, 7.71, 8.79], [-3.14, 2.13, 8.92], [-3.0, 4.76, 8.96], [-2.12, 3.4, 9.16], [-1.34, 6.76, 9.22], [-3.12, 1.38, 9.54], [-2.78, 7.65, 10.02], [-1.15, 6.35, 10.08], [-3.66, 8.05, 10.14], [-1.51, 3.2, 10.66], [-3.41, 4.87, 10.69], [-0.62, 3.58, 10.8], [-1.02, 1.53, 11.22], [-3.61, 4.48, 11.56], [-4.27, 7.93, 11.65], [-0.74, 6.57, 11.9], [-0.82, 0.88, 11.93], [-2.37, 3.52, 12.03], [-1.63, 6.86, 12.18], [-3.85, 1.91, 12.46], [-0.16, 5.24, 12.62], [-3.04, 7.88, 12.71], [-2.96, 2.2, 12.75], [-2.06, 0.83, 12.99], [-1.4, 4.29, 13.08], [-3.24, 7.24, 13.42], [-2.8, 5.18, 13.81], [-1.19, 3.9, 13.95], [-3.69, 5.56, 13.96], [-1.48, 0.7, 14.49], [-3.41, 2.36, 14.5], [-0.58, 1.08, 14.65], [-1.02, 7.34, 15.04], [-3.61, 1.97, 15.38], [-4.27, 5.42, 15.47], [-0.74, 4.06, 15.71], [-0.82, 6.7, 15.75], [-2.37, 1.02, 15.84], [-1.63, 4.35, 16.0], [-3.85, 7.73, 16.28], [-0.16, 2.74, 16.43], [-3.04, 5.38, 16.53], [-2.96, 8.01, 16.56], [-2.06, 6.65, 16.81], [-1.4, 1.78, 16.9], [-3.23, 4.74, 17.24], [-2.81, 2.67, 17.64], [-1.2, 1.36, 17.75], [-3.7, 3.05, 17.77], [-1.47, 6.54, 18.32], [-3.37, 8.28, 18.36], [-0.58, 6.93, 18.47], [-0.81, 4.91, 19.04], [-3.54, 7.92, 19.25], [-4.38, 2.89, 19.22], [-0.77, 1.49, 19.59], [-0.96, 4.09, 19.55], [-2.35, 6.91, 19.66], [-1.67, 1.7, 19.87], [-3.88, 5.59, 20.69], [-0.13, 0.17, 20.34], [-3.16, 2.9, 20.29], [-2.99, 5.56, 20.32], [-2.33, 4.18, 20.24], [-1.38, 7.56, 20.75], [-3.39, 2.33, 21.06], [-2.96, 0.48, 21.76], [-1.14, 7.06, 21.55], [-3.85, 0.85, 21.65], [-5.94, 5.41, 6.9], [-7.87, 7.43, 6.85], [-5.12, 5.88, 6.72], [-5.56, 4.27, 7.41], [-7.93, 7.04, 7.73], [-0.1, 2.15, 8.26], [-5.14, 0.74, 8.1], [-5.33, 3.42, 8.1], [-6.75, 5.99, 8.15], [-6.1, 0.78, 8.0], [-8.32, 4.51, 8.63], [-4.54, 7.71, 8.79], [-7.57, 2.13, 8.92], [-7.44, 4.76, 8.96], [-6.55, 3.4, 9.16], [-5.77, 6.76, 9.22], [-7.55, 1.38, 9.54], [-7.22, 7.65, 10.02], [-5.58, 6.35, 10.08], [-8.1, 8.05, 10.14], [-5.94, 3.2, 10.66], [-7.85, 4.87, 10.69], [-5.05, 3.58, 10.8], [-5.46, 1.53, 11.22], [-8.04, 4.48, 11.56], [-8.71, 7.93, 11.65], [-5.17, 6.57, 11.9], [-5.25, 0.88, 11.93], [-6.81, 3.52, 12.03], [-6.06, 6.86, 12.18], [-8.28, 1.91, 12.46], [-4.59, 5.24, 12.62], [-7.47, 7.88, 12.71], [-7.39, 2.2, 12.75], [-6.49, 0.83, 12.99], [-5.83, 4.29, 13.08], [-7.67, 7.24, 13.42], [-7.23, 5.18, 13.81], [-5.62, 3.9, 13.95], [-8.12, 5.56, 13.96], [-5.91, 0.7, 14.49], [-7.84, 2.36, 14.5], [-5.02, 1.08, 14.65], [-5.46, 7.34, 15.04], [-8.04, 1.97, 15.38], [-8.71, 5.42, 15.47], [-5.17, 4.06, 15.71], [-5.25, 6.7, 15.75], [-6.81, 1.02, 15.84], [-6.06, 4.35, 16.0], [-8.28, 7.73, 16.28], [-4.59, 2.74, 16.43], [-7.47, 5.38, 16.53], [-7.39, 8.01, 16.56], [-6.49, 6.65, 16.81], [-5.83, 1.78, 16.9], [-7.68, 4.76, 17.24], [-7.27, 2.67, 17.69], [-5.65, 1.39, 17.77], [-8.16, 3.03, 17.83], [-5.88, 6.54, 18.32], [-7.83, 8.19, 18.35], [-5.01, 6.95, 18.45], [-5.33, 4.93, 18.85], [-8.01, 7.79, 19.22], [-8.81, 2.85, 19.32], [-5.24, 1.54, 19.48], [-5.45, 4.1, 19.36], [-6.75, 6.89, 19.69], [-6.12, 1.78, 19.83], [-8.04, 5.61, 21.06], [-4.56, 0.31, 20.29], [-7.53, 2.85, 20.37], [-7.31, 5.54, 20.43], [-6.74, 4.16, 20.17], [-5.71, 7.59, 20.7], [-7.72, 2.54, 21.27], [-7.17, 0.33, 21.39], [-5.65, 7.27, 21.62], [-8.1, 0.34, 21.65], [-3.55, 8.06, 36.44], [-2.67, 2.23, 36.18], [-1.78, 0.57, 34.28], [-0.9, 3.06, 33.79], [-1.79, 0.57, 31.53], [-4.44, 1.4, 31.04], [-0.01, 1.4, 29.24], [-2.67, 2.23, 28.74], [-3.56, 8.06, 26.47], [-2.68, 2.24, 26.0], [-1.79, 0.58, 24.21], [-0.89, 3.08, 23.85], [-8.87, 1.4, 36.44], [-7.99, 3.89, 36.18], [-7.1, 2.23, 34.28], [-6.21, 4.73, 33.79], [-7.1, 2.23, 31.53], [-0.9, 3.06, 31.04], [-5.33, 3.07, 29.24], [-7.99, 3.9, 28.74], [-8.88, 1.42, 26.48], [-7.98, 3.9, 26.01], [-7.08, 2.27, 24.13], [-6.24, 4.75, 23.84], [-5.33, 3.06, 36.44], [-4.44, 5.56, 36.18], [-3.55, 3.9, 34.28], [-2.67, 6.39, 33.79], [-3.56, 3.9, 31.53], [-6.22, 4.73, 31.04], [-1.79, 4.73, 29.24], [-4.44, 5.56, 28.74], [-5.33, 3.06, 26.46], [-4.46, 5.56, 26.01], [-3.57, 3.89, 24.01], [-2.69, 6.39, 23.83], [-1.78, 4.73, 36.44], [-0.89, 7.22, 36.18], [-8.87, 5.56, 34.28], [-7.99, 8.06, 33.79], [-0.01, 5.56, 31.53], [-2.67, 6.39, 31.04], [-7.1, 6.39, 29.24], [-0.9, 7.23, 28.74], [-1.78, 4.74, 26.43], [-0.9, 7.24, 25.99], [-0.05, 5.6, 23.86], [-8.04, 8.13, 23.69], [-7.1, 6.39, 36.44], [-6.21, 0.56, 36.18], [-5.33, 7.23, 34.28], [-4.44, 1.4, 33.79], [-5.33, 7.22, 31.53], [-7.99, 8.06, 31.04], [-3.56, 8.06, 29.24], [-6.22, 0.57, 28.74], [-7.12, 6.41, 26.44], [-6.22, 0.58, 25.97], [-5.36, 7.23, 24.13], [-4.41, 1.38, 23.68]], "largest_force_eV_per_A": 0.147}, "run_times": ["structure search with the learned potential PET-MAD and D3 (220 atoms): 1,326 s on 16 vCPUs (AMD EPYC).", "r²SCAN+rVV10 potentials and edges of a bulk crystal in our DFT code (20 atoms): 7 s on 16 vCPUs (AMD EPYC).", "HSE06 band edges of a bulk crystal in our DFT code (20 atoms): 13 s on 16 vCPUs (Intel Xeon).", "r²SCAN+rVV10 relaxation of a slab in our DFT code, 3 runs (60 to 220 atoms): 86 to 774 s each on 16 vCPUs (Intel Xeon).", "r²SCAN+rVV10 single point of a slab in our DFT code, 3 runs (60 to 220 atoms): 36 to 362 s each on 16 vCPUs (Intel Xeon)."]}